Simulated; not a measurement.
{"formula": "CaRhGe3", "space_group": "I4mm", "property": "orbital make-up of the electronic states", "method": {"name": "r²SCAN, with Löwdin's projections of the states", "program": "our DFT code", "known_error": "In our tests on 61 crystals, our DFT code and VASP agreed within 0.05 eV on a centre and 1 point on a share nine times in ten, but another choice of orbitals often changes a share by 10 to 60% of itself, and typically moves a centre by 0.1 eV, or by 0.3 for an early metal's d and 0.7 for a metal's p."}, "notes": ["Our DFT code projects the states on free atoms' orbitals, made orthogonal by Löwdin's method, and our own script averages over energy, so counts and shares are approximate.", "A shell's centre is the mean energy of the middle 80% of its filled states, over all its element's atoms, and its marks are the means around their 10% and 90% points. Its count includes its share of the bonds, so a formally empty shell has one too.", "Energies are from the Fermi level, and states are counted down to −12 eV, or −17 for Ge 4s and Ge 4p. A shell may have gaps between its marks, so its centre is a mean and needn't be a level. Weight in a distant band can pull a mark far out, and the centre too.", "Densities of states are of both spins, and are converged to about 5%, except beside narrow peaks and in dips. Those at the Fermi level are averaged over about 0.1 eV, so beside a steep edge they take in its tail.", "The rest of the states lies in shells that aren't named, such as most elements' outer s, or in no orbital, as between the atoms. Most metals' empty p shells aren't projected on, so their neighbours' counts and shares take in part of that weight.", "The empty d shell of Ca is projected on for the shares, and not for the counts.", "The d shell of Ca is wide enough to take in part of the neighbours' states, so its weight at the Fermi level can be too high."], "structure": {"cell": {"a": 4.38, "c": 10.051}, "sites": [["Ca", "2a", 0, 0, 0], ["Rh", "2a", 0, 0, 0.3514], ["Ge", "2a", 0, 0, 0.5878], ["Ge", "4b", 0, 0.5, 0.2451]], "relaxed_in": "r²SCAN", "starting_structure": "a guess, made by putting other elements into another crystal's structure, and relaxing or resizing it with learned potentials"}, "values": {"filled_shells": {"Rh 4d": {"electrons_per_atom": 8.5, "centre_eV": -2.99, "lower_mark_eV": -5.0, "upper_mark_eV": -1.2}, "Ge 4s": {"electrons_per_atom": 1.5, "centre_eV": -8.44, "lower_mark_eV": -11.5, "upper_mark_eV": -2.7}, "Ge 4p": {"electrons_per_atom": 2.8, "centre_eV": -3.38, "lower_mark_eV": -8.1, "upper_mark_eV": -0.7}}, "states_at_the_fermi_level_per_eV_per_atom": 0.33, "mean_states_per_eV_per_atom_in_ranges_from_the_fermi_level": {"−1.5 to 0 eV": 0.49, "−0.3 to 0 eV": 0.35, "0 to 0.3 eV": 0.31, "0 to 1.5 eV": 0.29}, "shares_at_the_fermi_level_percent": {"Ge 4p": 50, "Rh 4d": 22, "Ca 3d": 12, "Ge 4s": 9, "the rest": 7}, "states_at_the_fermi_level_per_eV_per_atom_of_its_element": {"Ca 3d": 0.2, "Rh 4d": 0.36, "Ge 4s": 0.051, "Ge 4p": 0.27}}, "ground_state": {"method": "r²SCAN", "program": "our DFT code", "energy_above_hull_meV_per_atom": 37, "magnetic_order": "none"}, "notes_on_the_results": {"notes": ["Within 1.5 eV of the Fermi level the density of states, per eV and atom and averaged over about 0.1 eV, is highest (0.59) at −0.90 eV. Within 1.5 eV of the Fermi level it is lowest (0.18) at the upper end of that range."]}, "run_times": {"this_property": ["Our DFT code, r²SCAN single point with density of states, 2 runs (5 atoms, 9×9×9 k-mesh, 16×16×16 k-mesh for the density of states): 40 to 56 s each on 4 vCPUs (AMD EPYC).", "Of these, the runs added for the analysis of the shells (methods run: r²SCAN) used 3.7 vCPU-minutes.", "Of these, the runs added for the analysis of the Fermi level (methods run: r²SCAN) used 2.7 vCPU-minutes.", "A calculation may also rest on runs that weren't added for it."]}}